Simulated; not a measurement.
{"series": "Rh clusters on Cu(111)", "what_changes": "the number of atoms", "about": "These values are gathered from the members' own records, and the series may have further members that aren't given here. A pair of members is compared in the methods that have both. The methods disagree on it if two put it in opposite orders, each by more than any stated margin, and it's otherwise too close to tell if one is within that margin. Signs are counted likewise. A percentage is null where the mean size is within the margin. Agreement between methods doesn't show that they're right.", "quantities": [{"quantity": "binding of the last atom, against a lone adatom, in eV", "methods_and_checks": ["Slab DFT in our DFT code, on the lowest flat and heaped clusters that a search with learned potentials and DFT found. Each semilocal method relaxed those, and any hybrid's or VASP's values are single points. A positive binding is a gain. One that breaks or much stretches a bond of the slab counts as reacted, and is used only where no other was found, or where most clusters react. A cluster is heaped if an atom sits on top of others, or stands over 1.2 Å above one and clearly further from the slab, so an upright one counts. Any other is called flat, and can be tilted, puckered or even three-dimensional. Either may be a saddle. This method missed our own marks against measurements. In r²SCAN+rVV10, dimers' binding on metals had a median error of 47% (0.09 eV; always guessing the measured median gives 34%), too strong in 6 of 14, with the right sign in 10 of 11 changes over 0.1 eV. Lone atoms' binding, nearly all on metals, had a median error of 26% (0.53 eV; always guessing the measured median gives 15%), too strong in 21 of 26, with the right sign in 48 of 62 changes over 0.1 eV. Whether the flat cluster of six is the lower gave the observed wetting in 50 of 59 pairs, and wrongly said 'wets' in 9 and 'does not wet' in 0, while guessing that metals alone are wetted gets 50. No nitride, silica or passivated face was among these. The search can miss a form's lowest cluster, and the slab, its mesh or a sheet's cell can be too small. A search of twice the effort from another seed, on 25 random pairs whose surface mostly stays intact, ended over 0.1 eV lower for 8 of 129 structures and as much higher for 1 (by at most 1.2 eV, or 11% of that one's binding against free atoms). It found 6 forms that the first hadn't, and missed 3. With a denser mesh (and a metal one layer thicker) or a wider sheet, the binding per atom of 12 clusters of four against free atoms moved by at most 0.09 eV (2%). Heaped less flat moved by at most 0.11 eV (10% of its mean size), but for one case whose new search missed the lowest heap, by 2.0 eV."], "members": [{"member": "2 atoms", "r²SCAN+rVV10": 1.11, "RPBE": 0.91, "PBEsol": 1.04}, {"member": "3 atoms", "r²SCAN+rVV10": 1.29, "RPBE": 1.19, "PBEsol": 1.45}, {"member": "4 atoms", "r²SCAN+rVV10": 1.59, "RPBE": 1.28, "PBEsol": 1.59}, {"member": "5 atoms", "note": "Its own record lists doubts.", "r²SCAN+rVV10": 1.15, "RPBE": 1.0, "PBEsol": 1.28}, {"member": "6 atoms", "note": "Its own record lists doubts.", "r²SCAN+rVV10": 1.75, "RPBE": 1.58, "PBEsol": 1.93}], "agreement": {"margin": 0.05, "all methods": {"on_each_member's_sign": {"agree": 5, "disagree": 0}, "on_each_pair's_order": {"agree": 9, "disagree": 0, "too_close_to_tell": 1}}, "RPBE against r²SCAN+rVV10": {"on_each_member's_sign": {"agree": 5, "disagree": 0}, "on_each_pair's_order": {"agree": 9, "disagree": 0, "too_close_to_tell": 1}, "mean_difference": -0.186, "mean_absolute_difference_as_percent_of_the_mean_size": 13.5, "mean_absolute_difference_in_changes_between_members_as_percent_of_their_mean_size": 27.3}, "PBEsol against r²SCAN+rVV10": {"on_each_member's_sign": {"agree": 5, "disagree": 0}, "on_each_pair's_order": {"agree": 9, "disagree": 0, "too_close_to_tell": 1}, "mean_difference": 0.08, "mean_absolute_difference_as_percent_of_the_mean_size": 7.8, "mean_absolute_difference_in_changes_between_members_as_percent_of_their_mean_size": 38.4}}}, {"quantity": "energy per atom over the bulk metal, in eV", "methods_and_checks": ["Slab DFT in our DFT code, on the lowest flat and heaped clusters that a search with learned potentials and DFT found. Each semilocal method relaxed those, and any hybrid's or VASP's values are single points. A positive binding is a gain. One that breaks or much stretches a bond of the slab counts as reacted, and is used only where no other was found, or where most clusters react. A cluster is heaped if an atom sits on top of others, or stands over 1.2 Å above one and clearly further from the slab, so an upright one counts. Any other is called flat, and can be tilted, puckered or even three-dimensional. Either may be a saddle. This method missed our own marks against measurements. In r²SCAN+rVV10, dimers' binding on metals had a median error of 47% (0.09 eV; always guessing the measured median gives 34%), too strong in 6 of 14, with the right sign in 10 of 11 changes over 0.1 eV. Lone atoms' binding, nearly all on metals, had a median error of 26% (0.53 eV; always guessing the measured median gives 15%), too strong in 21 of 26, with the right sign in 48 of 62 changes over 0.1 eV. Whether the flat cluster of six is the lower gave the observed wetting in 50 of 59 pairs, and wrongly said 'wets' in 9 and 'does not wet' in 0, while guessing that metals alone are wetted gets 50. No nitride, silica or passivated face was among these. The search can miss a form's lowest cluster, and the slab, its mesh or a sheet's cell can be too small. A search of twice the effort from another seed, on 25 random pairs whose surface mostly stays intact, ended over 0.1 eV lower for 8 of 129 structures and as much higher for 1 (by at most 1.2 eV, or 11% of that one's binding against free atoms). It found 6 forms that the first hadn't, and missed 3. With a denser mesh (and a metal one layer thicker) or a wider sheet, the binding per atom of 12 clusters of four against free atoms moved by at most 0.09 eV (2%). Heaped less flat moved by at most 0.11 eV (10% of its mean size), but for one case whose new search missed the lowest heap, by 2.0 eV."], "members": [{"member": "2 atoms", "r²SCAN+rVV10": 1.76, "RPBE": 1.55, "PBEsol": 1.97}, {"member": "3 atoms", "r²SCAN+rVV10": 1.52, "RPBE": 1.31, "PBEsol": 1.67}, {"member": "4 atoms", "r²SCAN+rVV10": 1.32, "RPBE": 1.16, "PBEsol": 1.48}, {"member": "5 atoms", "note": "Its own record lists doubts.", "r²SCAN+rVV10": 1.29, "RPBE": 1.13, "PBEsol": 1.42}, {"member": "6 atoms", "note": "Its own record lists doubts.", "r²SCAN+rVV10": 1.17, "RPBE": 1.02, "PBEsol": 1.28}], "agreement": {"margin": 0.04, "all methods": {"on_each_member's_sign": {"agree": 5, "disagree": 0}, "on_each_pair's_order": {"agree": 9, "disagree": 0, "too_close_to_tell": 1}}, "RPBE against r²SCAN+rVV10": {"on_each_member's_sign": {"agree": 5, "disagree": 0}, "on_each_pair's_order": {"agree": 9, "disagree": 0, "too_close_to_tell": 1}, "mean_difference": -0.178, "mean_absolute_difference_as_percent_of_the_mean_size": 12.6, "mean_absolute_difference_in_changes_between_members_as_percent_of_their_mean_size": 12.1}, "PBEsol against r²SCAN+rVV10": {"on_each_member's_sign": {"agree": 5, "disagree": 0}, "on_each_pair's_order": {"agree": 9, "disagree": 0, "too_close_to_tell": 1}, "mean_difference": 0.152, "mean_absolute_difference_as_percent_of_the_mean_size": 10.8, "mean_absolute_difference_in_changes_between_members_as_percent_of_their_mean_size": 16.3}}}, {"quantity": "heaped less flat, for the whole cluster (positive if flat is lower), in eV", "methods_and_checks": ["Slab DFT in our DFT code, on the lowest flat and heaped clusters that a search with learned potentials and DFT found. Each semilocal method relaxed those, and any hybrid's or VASP's values are single points. A positive binding is a gain. One that breaks or much stretches a bond of the slab counts as reacted, and is used only where no other was found, or where most clusters react. A cluster is heaped if an atom sits on top of others, or stands over 1.2 Å above one and clearly further from the slab, so an upright one counts. Any other is called flat, and can be tilted, puckered or even three-dimensional. Either may be a saddle. This method missed our own marks against measurements. In r²SCAN+rVV10, dimers' binding on metals had a median error of 47% (0.09 eV; always guessing the measured median gives 34%), too strong in 6 of 14, with the right sign in 10 of 11 changes over 0.1 eV. Lone atoms' binding, nearly all on metals, had a median error of 26% (0.53 eV; always guessing the measured median gives 15%), too strong in 21 of 26, with the right sign in 48 of 62 changes over 0.1 eV. Whether the flat cluster of six is the lower gave the observed wetting in 50 of 59 pairs, and wrongly said 'wets' in 9 and 'does not wet' in 0, while guessing that metals alone are wetted gets 50. No nitride, silica or passivated face was among these. The search can miss a form's lowest cluster, and the slab, its mesh or a sheet's cell can be too small. A search of twice the effort from another seed, on 25 random pairs whose surface mostly stays intact, ended over 0.1 eV lower for 8 of 129 structures and as much higher for 1 (by at most 1.2 eV, or 11% of that one's binding against free atoms). It found 6 forms that the first hadn't, and missed 3. With a denser mesh (and a metal one layer thicker) or a wider sheet, the binding per atom of 12 clusters of four against free atoms moved by at most 0.09 eV (2%). Heaped less flat moved by at most 0.11 eV (10% of its mean size), but for one case whose new search missed the lowest heap, by 2.0 eV."], "members": [{"member": "4 atoms", "r²SCAN+rVV10": 1.59, "RPBE": 1.12, "PBEsol": 1.41}, {"member": "5 atoms", "note": "Its own record lists doubts.", "r²SCAN+rVV10": 0.58, "RPBE": 0.37, "PBEsol": 0.62}, {"member": "6 atoms", "note": "Its own record lists doubts.", "r²SCAN+rVV10": 0.9, "RPBE": 0.93, "PBEsol": 1.18}], "agreement": {"margin": 0.05, "all methods": {"on_each_member's_sign": {"agree": 3, "disagree": 0}, "on_each_pair's_order": {"agree": 3, "disagree": 0}}, "RPBE against r²SCAN+rVV10": {"on_each_member's_sign": {"agree": 3, "disagree": 0}, "on_each_pair's_order": {"agree": 3, "disagree": 0}, "mean_difference": -0.217, "mean_absolute_difference_as_percent_of_the_mean_size": 23.1, "mean_absolute_difference_in_changes_between_members_as_percent_of_their_mean_size": 49.5}, "PBEsol against r²SCAN+rVV10": {"on_each_member's_sign": {"agree": 3, "disagree": 0}, "on_each_pair's_order": {"agree": 3, "disagree": 0}, "mean_difference": 0.0467, "mean_absolute_difference_as_percent_of_the_mean_size": 16.3, "mean_absolute_difference_in_changes_between_members_as_percent_of_their_mean_size": 45.5}}}]}